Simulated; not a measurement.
{"material": "Fm-3m Rb₂Se(111) on C2/c Nb₂O₅(100)", "family": "junctions of semiconductors and insulators", "design": {"substrate": "Nb2O5", "film": "Rb2Se", "fit": 1}, "method": "One abrupt interface between two stoichiometric slabs in vacuum, at 0 K, with the film strained to the substrate. Indices are on the axes of each space group's standard setting. Each crystal was relaxed beforehand in r²SCAN+rVV10 in VASP. The learned potential PET-MAD ranked its faces and endings, and with D3 chose the arrangement, and but for magnetic metals and some other magnets set the film's thinning and inner displacements and each slab's far face, which DFT holds as they are. r²SCAN+rVV10 in our DFT code (PAW, 480 eV, dipole correction) relaxed up to 6 Å on each side of the interface, and the same atoms of each slab alone, for up to three pairs of endings. The values are those of the pair with the highest work of separation less the cost of its two cuts, which is the potential's less what the bare slabs gain in DFT. Band edges are those of the unstrained bulk crystals in HSE06, plus any spin–orbit shift from r²SCAN in VASP, lined up by the atoms' potentials in each slab's middle, and followed to the interface along any field there.", "check_against_measurements": {"summary": "The valence offsets were compared with published measurements on 103 pairs, whatever face was measured, and the conduction offsets on 40, many of them derived from measured gaps. They were 0.91 and 0.93 eV off (root mean square). Half of the valence offsets were within 0.38 eV, but 19 missed by over 1 eV, and the worst by 3.9 eV. Sorted afterwards, those with a face that is said to be made neutral by a partly filled plane, or with a warning of a field, did no better than predicting no change, and those with a gap of over 6 eV were about 1.2 eV off. The work and the dipole are unchecked. About a fifth of the library was added after this comparison: most of its magnets, ordered alloys and semimetals, every crystal of over 24 atoms, and those with Pr, Nd or a noble gas.", "properties": {"valence offset": {"bar": "missed, with a mean error in a change of 0.92 eV, against a bar of 0.35 and 1.76 for predicting no change", "least_change_taken_as_resolved": "0.95 eV"}, "conduction offset": {"bar": "missed, with a mean error in a change of 0.70 eV, against a bar of 0.35 and 1.42 for predicting no change", "least_change_taken_as_resolved": "0.95 eV"}}}, "known_limit": "Our DFT code often warns that a k-mesh, which is shifted off Γ, lacks the crystal's symmetry. For 107 bulk crystals with that warning, the HSE06 gaps were within 0.1 eV of VASP's. Its effect on the slabs is untested.", "warnings": ["Nothing tests how far the two crystals would react in time, or whether this interface could be grown. Other faces, endings or oxygen contents can give very different values."], "caution": "Some of these results are doubtful; see the notes after them.", "substrate": {"formula": "Nb2O5", "space_group": "C2/c", "lattice_lengths_A": [12.77, 4.868, 5.545], "face": "(100)", "cells_in_the_ending": 1, "outer_planes_before_relaxing": "O₂, Nb₂ at 0.8 Å, O₂ at 1.2 Å, O₂ at 2.5 Å", "on_the_relaxed_bare_face": "each element's outermost atom lies at a depth of 0.0 Å for O and 0.8 Å for Nb", "hse06_gap_eV": 4.11, "r2scan_rvv10_gap_without_spin_orbit_coupling_eV": 3.09, "spin_orbit_coupling_included": true, "bare_ionisation_energy_eV": 8.83, "bare_electron_affinity_eV": 4.72}, "film": {"formula": "Rb2Se", "space_group": "Fm-3m", "lattice_lengths_A": [7.993, 7.993, 7.993], "face": "(111)", "cells_in_the_ending": 1, "outer_planes_before_relaxing": "Rb, Se at 1.2 Å, Rb at 2.3 Å", "on_the_relaxed_bare_face": "each element's outermost atom lies at a depth of 0.0 Å for Rb and 1.2 Å for Se", "note": "The lattice lengths are the unstrained crystal's, and the bare levels the strained film's.", "hse06_gap_eV": 2.63, "r2scan_rvv10_gap_without_spin_orbit_coupling_eV": 2.12, "spin_orbit_coupling_included": true, "bare_ionisation_energy_eV": 3.35, "bare_electron_affinity_eV": 0.72}, "fit": "2 cells of Rb₂Se(111) on 2 of Nb₂O₅(100), with [10-1] along [001], in 54.0 Å² and 108 atoms; the film is strained by −0.5% and −1.9% in the plane and +1.2% along its normal", "values": {"valence_offset_eV": 3.7, "conduction_offset_eV": 2.22, "work_of_separation_J_per_m2": 0.34, "shortest_distance_across_A": 2.96, "interface_dipole_eV": -1.78, "alignment": "staggered (type II), with the lower conduction edge in Nb₂O₅ and the higher valence edge in Rb₂Se"}, "standard_errors": {"valence_offset_eV": 0.2, "conduction_offset_eV": 0.2, "interface_dipole_eV": 0.2}, "definitions": {"valence_offset_eV": "The film's valence edge less the substrate's.", "conduction_offset_eV": "The film's conduction edge less the substrate's.", "work_of_separation_J_per_m2": "The energy to part the interface into two relaxed slabs, with the film still strained.", "shortest_distance_across_A": "The shortest distance between an atom of the substrate and one of the film.", "interface_dipole_eV": "How far joining raises the film's levels against the substrate's, from where a common vacuum level puts them.", "standard_errors": "Rough allowances for tied endings, a field in a slab, charge in r²SCAN's bands or a semimetal's gap on the k-mesh. They aren't statistical, and leave out the method's own error."}, "search": ["the learned potential PET-MAD, with D3's dispersion, relaxed 32 placings, and has a work of separation of 0.56 J/m² for this one", "Nb₂O₅ ends, before relaxing and in one cell of its face, in O₂, Nb₂ at 0.8 Å, O₂ at 1.2 Å, O₂ at 2.5 Å", "Rb₂Se ends, before relaxing and in one cell of its face, in Rb, Se at 1.2 Å, Rb at 2.3 Å"], "other_endings": [], "bonding": "shortest distance across 2.96 Å (Rb–O, the film's atom first); contacts within 1.17 times their covalent radii and 0.7 Å of both atoms' shortest: Rb–O 7.4 per nm² at 2.96–2.98 Å, Rb–Nb 1.9 per nm² at 3.67 Å", "structure": {"cell_A": [[0.0, 5.545, 0.0], [-9.736, 0.0, 0.0], [0.0, 0.0, 50.4]], "symbols": "O O Nb Nb O O O O O O Nb Nb O O O O Nb Nb O O O O O O Nb Nb O O O O Nb Nb O O O O O O Nb Nb O O O O Nb Nb O O O O O O Nb Nb O O O O Nb Nb O O O O O O Nb Nb O O O O Nb Nb O O O O O O Nb Nb O O Rb Se Rb Rb Se Rb Rb Se Rb Rb Se Rb Rb Se Rb Rb Se Rb Rb Se Rb Rb Se Rb", "substrate_atoms": 84, "positions_from_the_learned_potential_A": [[-4.73, 5.12, 6.76], [-0.14, 2.35, 6.76], [-3.79, 3.54, 7.56], [-1.09, 0.77, 7.56], [-2.54, 2.12, 7.55], [-2.33, 4.9, 7.54], [-0.51, 0.87, 9.35], [-4.36, 3.64, 9.35], [-2.15, 2.78, 10.69], [-2.72, 0.01, 10.69], [-1.18, 1.32, 11.09], [-3.68, 4.09, 11.09], [-0.35, 4.97, 11.9], [-4.52, 2.2, 11.9], [-2.08, 1.14, 12.99], [-2.79, 3.91, 12.99], [-1.26, 4.81, 13.8], [-3.61, 2.03, 13.8], [-0.28, 3.34, 14.19], [-4.59, 0.57, 14.19], [-2.92, 2.5, 15.53], [-1.95, 5.27, 15.53], [-4.59, 4.43, 16.86], [-0.28, 1.66, 16.86], [-3.61, 2.97, 17.25], [-1.26, 0.19, 17.25], [-2.79, 1.09, 18.06], [-2.08, 3.86, 18.06], [-4.52, 2.79, 19.17], [-0.35, 0.02, 19.17], [-3.68, 0.9, 19.95], [-1.19, 3.68, 19.95], [-2.71, 4.99, 20.36], [-2.16, 2.22, 20.37], [-0.56, 4.16, 21.74], [-4.32, 1.33, 21.74], [-2.33, 0.14, 23.7], [-2.51, 2.91, 23.52], [-1.08, 4.21, 23.52], [-3.79, 1.44, 23.52], [-0.07, 2.74, 24.34], [-4.8, 5.46, 24.33], [-9.59, 5.12, 6.76], [-5.01, 2.35, 6.76], [-8.66, 3.54, 7.56], [-5.95, 0.77, 7.56], [-7.41, 2.12, 7.55], [-7.2, 4.9, 7.54], [-5.38, 0.87, 9.35], [-9.22, 3.64, 9.35], [-7.02, 2.78, 10.69], [-7.58, 0.01, 10.69], [-6.05, 1.32, 11.09], [-8.55, 4.09, 11.09], [-5.22, 4.97, 11.9], [-9.38, 2.2, 11.9], [-6.95, 1.14, 12.99], [-7.65, 3.91, 12.99], [-6.13, 4.81, 13.8], [-8.48, 2.03, 13.8], [-5.14, 3.34, 14.19], [-9.46, 0.57, 14.19], [-7.79, 2.5, 15.53], [-6.82, 5.27, 15.53], [-9.46, 4.43, 16.86], [-5.14, 1.66, 16.86], [-8.48, 2.97, 17.25], [-6.13, 0.19, 17.25], [-7.65, 1.09, 18.06], [-6.95, 3.86, 18.06], [-9.39, 2.8, 19.17], [-5.22, 0.03, 19.17], [-8.54, 0.9, 19.93], [-6.07, 3.67, 19.92], [-7.59, 4.98, 20.38], [-7.02, 2.21, 20.38], [-5.32, 4.12, 21.66], [-9.27, 1.4, 21.67], [-7.16, 0.21, 23.31], [-7.4, 2.97, 23.47], [-5.96, 4.24, 23.39], [-8.63, 1.46, 23.41], [-4.98, 2.71, 24.3], [-9.54, 5.53, 24.29], [-8.36, 4.05, 43.64], [-1.86, 4.05, 42.41], [-0.23, 1.28, 41.17], [-1.88, 4.04, 38.89], [-0.24, 1.28, 37.71], [-8.35, 4.04, 36.52], [-0.26, 1.27, 34.22], [-8.36, 4.05, 33.03], [-1.86, 4.04, 31.85], [-8.39, 4.04, 29.4], [-1.91, 4.03, 28.47], [-0.37, 1.27, 26.87], [-3.49, 1.28, 43.64], [-6.73, 1.28, 42.41], [-5.1, 4.05, 41.17], [-6.75, 1.27, 38.89], [-5.11, 4.05, 37.71], [-3.48, 1.27, 36.52], [-5.12, 4.04, 34.22], [-3.49, 1.28, 33.03], [-6.72, 1.27, 31.85], [-3.53, 1.26, 29.49], [-6.76, 1.27, 28.46], [-4.97, 4.04, 26.93]], "relaxed_positions_A": [[-4.73, 5.12, 6.76], [-0.14, 2.35, 6.76], [-3.79, 3.54, 7.56], [-1.09, 0.77, 7.56], [-2.54, 2.12, 7.55], [-2.33, 4.9, 7.54], [-0.51, 0.87, 9.35], [-4.36, 3.64, 9.35], [-2.15, 2.78, 10.69], [-2.72, 0.01, 10.69], [-1.18, 1.32, 11.09], [-3.68, 4.09, 11.09], [-0.35, 4.97, 11.9], [-4.52, 2.2, 11.9], [-2.08, 1.14, 12.99], [-2.79, 3.91, 12.99], [-1.26, 4.81, 13.8], [-3.61, 2.03, 13.8], [-0.28, 3.34, 14.19], [-4.59, 0.57, 14.19], [-2.92, 2.5, 15.53], [-1.95, 5.27, 15.53], [-4.59, 4.43, 16.86], [-0.28, 1.66, 16.86], [-3.61, 2.97, 17.25], [-1.26, 0.19, 17.25], [-2.79, 1.09, 18.06], [-2.08, 3.86, 18.06], [-4.52, 2.79, 19.16], [-0.35, 0.03, 19.17], [-3.69, 0.93, 19.96], [-1.18, 3.71, 19.98], [-2.7, 5.01, 20.35], [-2.16, 2.24, 20.37], [-0.56, 4.17, 21.75], [-4.33, 1.32, 21.74], [-2.31, 0.14, 23.74], [-2.51, 2.89, 23.45], [-1.09, 4.23, 23.56], [-3.78, 1.46, 23.53], [-0.09, 2.73, 24.33], [-4.78, 5.42, 24.33], [-9.59, 5.12, 6.76], [-5.01, 2.35, 6.76], [-8.66, 3.54, 7.56], [-5.95, 0.77, 7.56], [-7.41, 2.12, 7.55], [-7.2, 4.9, 7.54], [-5.38, 0.87, 9.35], [-9.22, 3.64, 9.35], [-7.02, 2.78, 10.69], [-7.58, 0.01, 10.69], [-6.05, 1.32, 11.09], [-8.55, 4.09, 11.09], [-5.22, 4.97, 11.9], [-9.38, 2.2, 11.9], [-6.95, 1.14, 12.99], [-7.65, 3.91, 12.99], [-6.13, 4.81, 13.8], [-8.48, 2.03, 13.8], [-5.14, 3.34, 14.19], [-9.46, 0.57, 14.19], [-7.79, 2.5, 15.53], [-6.82, 5.27, 15.53], [-9.46, 4.43, 16.86], [-5.14, 1.66, 16.86], [-8.48, 2.97, 17.25], [-6.13, 0.19, 17.25], [-7.65, 1.09, 18.06], [-6.95, 3.86, 18.06], [-9.39, 2.81, 19.17], [-5.22, 0.04, 19.16], [-8.55, 0.93, 19.95], [-6.05, 3.69, 19.93], [-7.58, 5.01, 20.37], [-7.02, 2.23, 20.37], [-5.31, 4.11, 21.66], [-9.25, 1.4, 21.69], [-7.15, 0.19, 23.26], [-7.38, 2.95, 23.51], [-5.96, 4.26, 23.4], [-8.62, 1.47, 23.45], [-4.97, 2.67, 24.3], [-9.51, 5.52, 24.29], [-8.39, 4.04, 43.48], [-1.89, 4.04, 42.25], [-0.26, 1.27, 41.01], [-1.91, 4.03, 38.73], [-0.27, 1.26, 37.54], [-8.38, 4.03, 36.36], [-0.28, 1.26, 34.06], [-8.38, 4.04, 32.87], [-1.88, 4.03, 31.69], [-8.41, 4.03, 29.34], [-1.91, 4.03, 28.25], [-0.37, 1.26, 26.88], [-3.52, 1.27, 43.48], [-6.76, 1.27, 42.25], [-5.12, 4.04, 41.01], [-6.77, 1.26, 38.73], [-5.14, 4.04, 37.54], [-3.51, 1.26, 36.36], [-5.15, 4.03, 34.06], [-3.51, 1.26, 32.87], [-6.75, 1.26, 31.69], [-3.55, 1.26, 29.4], [-6.79, 1.26, 28.23], [-5.04, 4.03, 26.94]], "largest_force_eV_per_A": 0.046}, "notes_on_the_results": {"warnings": ["The slab of Nb₂O₅ carries a field, by which its levels are put 0.20 eV lower at the interface than in its middle. The values are less sure for that.", "In r²SCAN's narrower gaps the two crystals' bands overlap, so charge that passes between them may make the offsets too small."]}, "run_times": ["structure search with the learned potential PET-MAD and D3 (108 atoms): 292 s on 16 vCPUs (AMD EPYC).", "r²SCAN+rVV10 potentials and edges of a bulk crystal in our DFT code, 2 runs (3 to 14 atoms): 5 to 8 s each on 16 vCPUs (AMD EPYC, Intel Xeon).", "HSE06 band edges of a bulk crystal in our DFT code, 2 runs (3 to 14 atoms): 5 to 19 s each on 16 vCPUs (AMD EPYC, Intel Xeon).", "r²SCAN+rVV10 relaxation of a slab in our DFT code, 3 runs (24 to 108 atoms): 89 to 478 s each on 16 vCPUs (AMD EPYC, Intel Xeon).", "r²SCAN+rVV10 single point of a slab in our DFT code, 3 runs (24 to 108 atoms): 19 to 120 s each on 16 vCPUs (AMD EPYC, Intel Xeon)."]}